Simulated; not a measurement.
{"series": "Adsorption of WF6 on layered materials", "what_changes": "the material", "about": "These values are gathered from the members' own records, and the series may have further members that aren't given here. A pair of members is compared in the methods that have both. The methods disagree on it if two put it in opposite orders, each by more than any stated margin, and it's otherwise too close to tell if one is within that margin. Signs are counted likewise. A percentage is null where the mean size is within the margin. Agreement between methods doesn't show that they're right.", "quantities": [{"quantity": "adsorption energy, in eV", "methods_and_checks": ["Plane-wave PAW DFT, with one adsorbate in a periodic slab's cell. A learned potential proposed the poses, r²SCAN+rVV10 relaxed the best, and the other functionals took its lowest structure, which they relaxed again on metals and left as it was elsewhere, so another form may be lower in them. Each value is for the lowest structure found in which the adsorbate stays whole, counted from the clean slab and the free adsorbate, and is negative for binding. A member that reacted in every start, or in effect in its lowest structure, is missing. Reactions weren't searched for and no barrier was calculated, so a member with no remark on a lower product may be only metastable too. Members can also differ in their cell, as each one's coverage shows, and unlike surfaces in their slab's thickness and in how fully they're ended."], "members": [{"member": "a free sheet of graphene", "note": "0.8 per nm²; no bond to the surface; its class is unchecked against measurements", "r²SCAN+rVV10": -0.34, "rev-vdW-DF2": -0.31, "RPBE-D3": -0.35}, {"member": "graphite(0001)", "note": "0.8 per nm²; no bond to the surface; its class is unchecked against measurements", "r²SCAN+rVV10": -0.39, "rev-vdW-DF2": -0.35, "RPBE-D3": -0.39}, {"member": "a free monolayer of h-BN", "note": "0.7 per nm²; no bond to the surface; its class is unchecked against measurements", "r²SCAN+rVV10": -0.28, "rev-vdW-DF2": -0.22, "RPBE-D3": -0.25, "HSE06-D3": -0.3, "ωB97M-V": -0.28}, {"member": "a free monolayer of MoS₂", "note": "0.7 per nm²; no bond to the surface; its class is unchecked against measurements", "r²SCAN+rVV10": -0.29, "rev-vdW-DF2": -0.23, "RPBE-D3": -0.31, "HSE06-D3": -0.44, "ωB97M-V": -0.31}, {"member": "a free monolayer of MoSe₂", "note": "0.7 per nm²; no bond to the surface; its class is unchecked against measurements", "r²SCAN+rVV10": -0.29, "rev-vdW-DF2": -0.23, "RPBE-D3": -0.35, "HSE06-D3": -0.45, "ωB97M-V": -0.3}, {"member": "a free monolayer of WS₂", "note": "0.7 per nm²; no bond to the surface; its class is unchecked against measurements", "r²SCAN+rVV10": -0.29, "rev-vdW-DF2": -0.23, "RPBE-D3": -0.32, "HSE06-D3": -0.46, "ωB97M-V": -0.31}, {"member": "a free monolayer of WSe₂", "note": "0.7 per nm²; no bond to the surface; its class is unchecked against measurements; its own record has a doubt", "r²SCAN+rVV10": -0.3, "rev-vdW-DF2": -0.23, "RPBE-D3": -0.37, "HSE06-D3": -0.47}], "agreement": {"margin": 0.05, "all methods": {"on_each_member's_sign": {"agree": 7, "disagree": 0}, "on_each_pair's_order": {"agree": 4, "disagree": 0, "too_close_to_tell": 17}}, "rev-vdW-DF2 against r²SCAN+rVV10": {"on_each_member's_sign": {"agree": 7, "disagree": 0}, "on_each_pair's_order": {"agree": 6, "disagree": 0, "too_close_to_tell": 15}, "mean_difference": 0.0543, "mean_absolute_difference_as_percent_of_the_mean_size": 17.4, "mean_absolute_difference_in_changes_between_members_as_percent_of_their_mean_size": null}, "RPBE-D3 against r²SCAN+rVV10": {"on_each_member's_sign": {"agree": 7, "disagree": 0}, "on_each_pair's_order": {"agree": 4, "disagree": 0, "too_close_to_tell": 17}, "mean_difference": -0.0229, "mean_absolute_difference_as_percent_of_the_mean_size": 10.1, "mean_absolute_difference_in_changes_between_members_as_percent_of_their_mean_size": null}, "HSE06-D3 against r²SCAN+rVV10": {"on_each_member's_sign": {"agree": 5, "disagree": 0}, "on_each_pair's_order": {"agree": 0, "disagree": 0, "too_close_to_tell": 10}, "mean_difference": -0.134, "mean_absolute_difference_as_percent_of_the_mean_size": 46.2, "mean_absolute_difference_in_changes_between_members_as_percent_of_their_mean_size": null}, "ωB97M-V against r²SCAN+rVV10": {"on_each_member's_sign": {"agree": 4, "disagree": 0}, "on_each_pair's_order": {"agree": 0, "disagree": 0, "too_close_to_tell": 6}, "mean_difference": -0.0125, "mean_absolute_difference_as_percent_of_the_mean_size": 4.3, "mean_absolute_difference_in_changes_between_members_as_percent_of_their_mean_size": null}}}]}